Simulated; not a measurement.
{"formula": "Ra4VN4", "space_group": "P-1", "property": "orbital make-up of the electronic states", "method": {"name": "r²SCAN+rVV10, with Löwdin's projections of the states", "program": "our DFT code", "known_error": "In our tests on 61 crystals, our DFT code and VASP agreed within 0.05 eV on a centre and 1 point on a share nine times in ten, but another choice of orbitals often changes a share by 10 to 60% of itself, and typically moves a centre by 0.1 eV, or by 0.3 for an early metal's d and 0.7 for a metal's p."}, "notes": ["Our DFT code projects the states on free atoms' orbitals, made orthogonal by Löwdin's method, and our own script averages over energy, so counts and shares are approximate.", "A shell's centre is the mean energy of the middle 80% of its filled states, over all its element's atoms, and its marks are the means around their 10% and 90% points. Its count includes its share of the bonds, so a formally empty shell has one too.", "What a shell has below the lowest energy that is counted, as in the 2s bands of N, O and F, is left out, so its count can be short.", "Energies are from the valence-band top, and states are counted down to −12 eV. A shell may have gaps between its marks, so its centre is a mean and needn't be a level. Weight in a distant band can pull a mark far out, and the centre too.", "The shares of the highest filled and the lowest empty state are means over any states that are degenerate with them. Those within 0.3 eV can differ, since a flatter band nearby can outweigh that state.", "The rest of the states lies in shells that aren't named, such as most elements' outer s, or in no orbital, as between the atoms. Most metals' empty p shells aren't projected on, so their neighbours' counts and shares take in part of that weight.", "The empty d shell of Ra is projected on for the shares, and not for the counts.", "The d shell of Ra is wide enough to take in part of the neighbours' states, so its weight in the filled states can be too high.", "The values leave out spin–orbit coupling.", "The remaining notes are on the crystal's structure and ground state.", "Nearly all the compounds of Ra from which the hull is built are copies of like elements' compounds, so a missing competing phase is likelier than usual."], "caution": "The crystal's structure or ground state is in some doubt; see the notes after the results.", "structure": {"cell": {"a": 6.84, "b": 7.364, "c": 10.1, "alpha": 113.05, "beta": 90.11, "gamma": 109.54}, "sites": [["Ra", "2i", 0.0693, 0.3142, 0.0638], ["Ra", "2i", 0.1744, 0.7933, 0.4722], ["Ra", "2i", 0.3893, 0.4606, 0.6498], ["Ra", "2i", 0.4132, 0.0693, 0.8489], ["V", "2i", 0.1812, 0.099, 0.282], ["N", "2i", 0.0488, 0.1154, 0.7211], ["N", "2i", 0.1417, 0.3511, 0.3536], ["N", "2i", 0.2479, 0.0494, 0.0969], ["N", "2i", 0.4118, 0.1356, 0.3964]], "relaxed_in": "r²SCAN+rVV10", "starting_structure": "a guess, made by putting other elements into another crystal's structure, with its cell estimated from like compounds, by learned potentials and a fit to DFT's volumes"}, "values": {"filled_shells": {"V 3d": {"electrons_per_atom": 3.3, "centre_eV": -3.27, "lower_mark_eV": -4.5, "upper_mark_eV": -2.6}, "N 2p": {"electrons_per_atom": 4.5, "centre_eV": -2.56, "lower_mark_eV": -3.6, "upper_mark_eV": -1.4}}, "shares_within_0.3_eV_of_the_valence_band_top_percent": {"Ra 6d": 58, "N 2p": 6, "V 3d": 4, "the rest": 32}, "shares_within_0.3_eV_of_the_conduction_band_bottom_percent": {"Ra 6d": 64, "N 2p": 7, "V 3d": 7, "the rest": 22}, "shares_of_the_highest_filled_state_percent": {"Ra 6d": 58, "N 2p": 7, "V 3d": 3, "the rest": 32}, "shares_of_the_lowest_empty_state_percent": {"Ra 6d": 70, "V 3d": 8, "N 2p": 4, "the rest": 18}}, "ground_state": {"method": "r²SCAN+rVV10", "program": "our DFT code", "energy_above_hull_meV_per_atom": 36, "magnetic_order": "none"}, "notes_on_the_results": {"notes": ["The remaining notes are on the crystal's structure and ground state.", "In r²SCAN+rVV10, a gap as narrow as this crystal's is often half the real one, or less."]}, "run_times": {"this_property": ["Our DFT code, r²SCAN+rVV10 single point with density of states, 2 runs (18 atoms, 100 k-points, 486-point k-mesh for the density of states): 3.9 to 4.5 min each on 16 vCPUs (Intel Xeon).", "Of these, the runs added for the analysis of the shells (methods run: r²SCAN+rVV10) used 62 vCPU-minutes.", "Of these, the runs added for the analysis of the band edges (methods run: r²SCAN+rVV10) used 71 vCPU-minutes.", "A calculation may also rest on runs that weren't added for it."]}}